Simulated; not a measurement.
{"series": "Ordered monolayers: R = ethyl; bare Cu(111); 5.21 molecules per nm²", "what_changes": "the head", "about": "These values are gathered from the members' own records, and the series may have further members that aren't given here. A pair of members is compared in the methods that have both. The methods disagree on it if two put it in opposite orders, each by more than any stated margin, and it's otherwise too close to tell if one is within that margin. Signs are counted likewise. A percentage is null where the mean size is within the margin. Agreement between methods doesn't show that they're right.", "quantities": [{"quantity": "the energy of the equation, per molecule, in eV", "methods_and_checks": ["Plane-wave PAW DFT in VASP 6.6.1, at 0 K with no vibrations. rev-vdW-DF2 relaxed the structures, and r²SCAN+rVV10, optB88-vdW and BEEF-vdW are single points on those. These calculations missed our marks against measured monolayers, as their changes of work function are off by 69 to 87%, mostly too negative, and their energies are unchecked. A second, harder search of 55 random layers found a packing over 0.1 eV lower for 3 of them, by up to 0.3 eV (16%). It moved their changes of work function, which depend strongly on the packing, by about 0.14 eV (12%) on average, and by up to 1.6 eV."], "members": [{"member": "R–COOH → RCOO* + ½ H₂", "rev-vdW-DF2": -0.7, "r²SCAN+rVV10": -0.93, "optB88-vdW": -0.88, "BEEF-vdW": -0.41}, {"member": "R–PO(OH)₂ → RPO₃H* + ½ H₂", "rev-vdW-DF2": -1.38, "r²SCAN+rVV10": -1.68, "optB88-vdW": -1.58, "BEEF-vdW": -0.81}, {"member": "R–SH → RS* + ½ H₂", "rev-vdW-DF2": -1.18, "r²SCAN+rVV10": -1.4, "optB88-vdW": -1.22, "BEEF-vdW": -0.77}], "agreement": {"margin": 0.1, "all methods": {"on_each_member's_sign": {"agree": 3, "disagree": 0}, "on_each_pair's_order": {"agree": 2, "disagree": 0, "too_close_to_tell": 1}}, "r²SCAN+rVV10 against rev-vdW-DF2": {"on_each_member's_sign": {"agree": 3, "disagree": 0}, "on_each_pair's_order": {"agree": 3, "disagree": 0}, "mean_difference": -0.25, "mean_absolute_difference_as_percent_of_the_mean_size": 23.0, "mean_absolute_difference_in_changes_between_members_as_percent_of_their_mean_size": 11.8}, "optB88-vdW against rev-vdW-DF2": {"on_each_member's_sign": {"agree": 3, "disagree": 0}, "on_each_pair's_order": {"agree": 3, "disagree": 0}, "mean_difference": -0.14, "mean_absolute_difference_as_percent_of_the_mean_size": 12.9, "mean_absolute_difference_in_changes_between_members_as_percent_of_their_mean_size": 23.5}, "BEEF-vdW against rev-vdW-DF2": {"on_each_member's_sign": {"agree": 3, "disagree": 0}, "on_each_pair's_order": {"agree": 2, "disagree": 0, "too_close_to_tell": 1}, "mean_difference": 0.423, "mean_absolute_difference_as_percent_of_the_mean_size": 39.0, "mean_absolute_difference_in_changes_between_members_as_percent_of_their_mean_size": 41.2}}}, {"quantity": "the change of work function, in eV", "methods_and_checks": ["Plane-wave PAW DFT in VASP 6.6.1, at 0 K with no vibrations. rev-vdW-DF2 relaxed the structures, and r²SCAN+rVV10, optB88-vdW and BEEF-vdW are single points on those. These calculations missed our marks against measured monolayers, as their changes of work function are off by 69 to 87%, mostly too negative, and their energies are unchecked. A second, harder search of 55 random layers found a packing over 0.1 eV lower for 3 of them, by up to 0.3 eV (16%). It moved their changes of work function, which depend strongly on the packing, by about 0.14 eV (12%) on average, and by up to 1.6 eV."], "members": [{"member": "R–COOH → RCOO* + ½ H₂", "rev-vdW-DF2": -1.04, "r²SCAN+rVV10": -1.09, "optB88-vdW": -0.98, "BEEF-vdW": -0.85}, {"member": "R–PO(OH)₂ → RPO₃H* + ½ H₂", "rev-vdW-DF2": -1.12, "r²SCAN+rVV10": -1.16, "optB88-vdW": -1.06, "BEEF-vdW": -0.95}, {"member": "R–SH → RS* + ½ H₂", "rev-vdW-DF2": -1.44, "r²SCAN+rVV10": -1.49, "optB88-vdW": -1.36, "BEEF-vdW": -1.25}], "agreement": {"margin": 0.3, "all methods": {"on_each_member's_sign": {"agree": 3, "disagree": 0}, "on_each_pair's_order": {"agree": 1, "disagree": 0, "too_close_to_tell": 2}}, "r²SCAN+rVV10 against rev-vdW-DF2": {"on_each_member's_sign": {"agree": 3, "disagree": 0}, "on_each_pair's_order": {"agree": 2, "disagree": 0, "too_close_to_tell": 1}, "mean_difference": -0.0467, "mean_absolute_difference_as_percent_of_the_mean_size": 3.9, "mean_absolute_difference_in_changes_between_members_as_percent_of_their_mean_size": null}, "optB88-vdW against rev-vdW-DF2": {"on_each_member's_sign": {"agree": 3, "disagree": 0}, "on_each_pair's_order": {"agree": 1, "disagree": 0, "too_close_to_tell": 2}, "mean_difference": 0.0667, "mean_absolute_difference_as_percent_of_the_mean_size": 5.6, "mean_absolute_difference_in_changes_between_members_as_percent_of_their_mean_size": null}, "BEEF-vdW against rev-vdW-DF2": {"on_each_member's_sign": {"agree": 3, "disagree": 0}, "on_each_pair's_order": {"agree": 1, "disagree": 0, "too_close_to_tell": 2}, "mean_difference": 0.183, "mean_absolute_difference_as_percent_of_the_mean_size": 15.3, "mean_absolute_difference_in_changes_between_members_as_percent_of_their_mean_size": null}}}]}